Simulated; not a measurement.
{"material": "I4₁/amd LuVO₄(100) on P6₃/mmc GaS(0001)", "family": "junctions of semiconductors and insulators", "design": {"substrate": "GaS", "film": "LuVO4", "fit": 1}, "method": "One abrupt interface between two stoichiometric slabs in vacuum, at 0 K, with the film strained to the substrate. Indices are on the axes of each space group's standard setting. Each crystal was relaxed beforehand in r²SCAN+rVV10 in VASP. The learned potential PET-MAD ranked its faces and endings, and with D3 chose the arrangement, and but for magnetic metals and some other magnets set the film's thinning and inner displacements and each slab's far face, which DFT holds as they are. r²SCAN+rVV10 in our DFT code (PAW, 480 eV, dipole correction) relaxed up to 6 Å on each side of the interface, and the same atoms of each slab alone, for up to three pairs of endings. The values are those of the pair with the highest work of separation less the cost of its two cuts, which is the potential's less what the bare slabs gain in DFT. Band edges are those of the unstrained bulk crystals in HSE06, plus any spin–orbit shift from r²SCAN in VASP, lined up by the atoms' potentials in each slab's middle, and followed to the interface along any field there.", "check_against_measurements": {"summary": "The valence offsets were compared with published measurements on 103 pairs, whatever face was measured, and the conduction offsets on 40, many of them derived from measured gaps. They were 0.91 and 0.93 eV off (root mean square). Half of the valence offsets were within 0.38 eV, but 19 missed by over 1 eV, and the worst by 3.9 eV. Sorted afterwards, those with a face that is said to be made neutral by a partly filled plane, or with a warning of a field, did no better than predicting no change, and those with a gap of over 6 eV were about 1.2 eV off. The work and the dipole are unchecked. About a fifth of the library was added after this comparison: most of its magnets, ordered alloys and semimetals, every crystal of over 24 atoms, and those with Pr, Nd or a noble gas.", "properties": {"valence offset": {"bar": "missed, with a mean error in a change of 0.92 eV, against a bar of 0.35 and 1.76 for predicting no change", "least_change_taken_as_resolved": "0.95 eV"}, "conduction offset": {"bar": "missed, with a mean error in a change of 0.70 eV, against a bar of 0.35 and 1.42 for predicting no change", "least_change_taken_as_resolved": "0.95 eV"}}}, "known_limit": "Where our DFT code holds a lanthanide's 4f shell in the core, it uses pslibrary's PAW files with an added f projector. That projector was set by agreement with VASP, so a repeat in VASP isn't wholly independent.", "warnings": ["The 4f electrons of Lu are held in the core, as for a trivalent atom, by pslibrary's PAW files with an added f projector that was set by agreement with VASP.", "Nothing tests how far the two crystals would react in time, or whether this interface could be grown. Other faces, endings or oxygen contents can give very different values."], "substrate": {"formula": "GaS", "space_group": "P6_3/mmc", "lattice_lengths_A": [3.578, 3.578, 15.471], "face": "(0001)", "cells_in_the_ending": 1, "outer_planes_before_relaxing": "S, Ga at 1.1 Å", "on_the_relaxed_bare_face": "each element's outermost atom lies at a depth of 0.0 Å for S and 1.1 Å for Ga", "hse06_gap_eV": 2.28, "r2scan_rvv10_gap_without_spin_orbit_coupling_eV": 1.82, "spin_orbit_coupling_included": true, "bare_ionisation_energy_eV": 6.06, "bare_electron_affinity_eV": 3.79}, "film": {"formula": "LuVO4", "space_group": "I4_1/amd", "lattice_lengths_A": [6.945, 6.945, 6.195], "face": "(100)", "cells_in_the_ending": 1, "outer_planes_before_relaxing": "O₂, Lu₂V₂O₄ at 1.3 Å, O₂ at 2.6 Å", "on_the_relaxed_bare_face": "each element's outermost atom lies at a depth of 0.0 Å for O, 1.2 Å for V and 1.3 Å for Lu", "note": "The lattice lengths are the unstrained crystal's, and the bare levels the strained film's.", "hse06_gap_eV": 4.42, "r2scan_rvv10_gap_without_spin_orbit_coupling_eV": 3.26, "spin_orbit_coupling_included": true, "bare_ionisation_energy_eV": 8.69, "bare_electron_affinity_eV": 4.26}, "fit": "1 cell of LuVO₄(100) on 4 of GaS(0001), with [001] along [1-100], in 44.4 Å² and 120 atoms; the film is strained by +3.0% and +0.1% in the plane and −0.4% along its normal", "values": {"valence_offset_eV": -2.47, "conduction_offset_eV": -0.32, "work_of_separation_J_per_m2": 0.33, "shortest_distance_across_A": 2.96, "interface_dipole_eV": 0.16, "alignment": "staggered (type II), with the lower conduction edge in LuVO₄ and the higher valence edge in GaS"}, "standard_errors": {}, "definitions": {"valence_offset_eV": "The film's valence edge less the substrate's.", "conduction_offset_eV": "The film's conduction edge less the substrate's.", "work_of_separation_J_per_m2": "The energy to part the interface into two relaxed slabs, with the film still strained.", "shortest_distance_across_A": "The shortest distance between an atom of the substrate and one of the film.", "interface_dipole_eV": "How far joining raises the film's levels against the substrate's, from where a common vacuum level puts them."}, "search": ["the learned potential PET-MAD, with D3's dispersion, relaxed 32 placings, and has a work of separation of 0.32 J/m² for this one", "GaS ends, before relaxing and in one cell of its face, in S, Ga at 1.1 Å", "LuVO₄ ends, before relaxing and in one cell of its face, in O₂, Lu₂V₂O₄ at 1.3 Å, O₂ at 2.6 Å"], "other_endings": [], "bonding": "shortest distance across 2.96 Å (O–S, the film's atom first); contacts within 1.17 times their covalent radii and 0.7 Å of both atoms' shortest: none", "structure": {"cell_A": [[0.0, 6.198, 0.0], [-7.157, 0.0, 0.0], [0.0, 0.0, 56.0]], "symbols": "S Ga Ga S S Ga Ga S S Ga Ga S S Ga Ga S S Ga Ga S S Ga Ga S S Ga Ga S S Ga Ga S S Ga Ga S S Ga Ga S S Ga Ga S S Ga Ga S O O Lu Lu V V O O O O O O O O Lu Lu V V O O O O O O O O Lu Lu V V O O O O O O O O Lu Lu V V O O O O O O O O Lu Lu V V O O O O O O O O Lu Lu V V O O O O O O", "substrate_atoms": 48, "positions_from_the_learned_potential_A": [[-3.58, 2.07, 6.9], [-1.79, 1.04, 7.99], [-1.79, 1.03, 10.43], [-3.58, 2.07, 11.51], [-1.79, 1.03, 14.66], [-3.58, 2.07, 15.73], [-3.58, 2.07, 18.17], [-1.79, 1.03, 19.24], [-3.58, 2.07, 22.39], [-1.79, 1.04, 23.48], [-1.79, 1.03, 25.94], [-3.58, 2.09, 27.02], [-5.37, 5.17, 6.9], [-3.58, 4.13, 7.99], [-3.58, 4.13, 10.43], [-5.37, 5.16, 11.51], [-3.58, 4.13, 14.66], [-5.37, 5.16, 15.73], [-5.37, 5.16, 18.17], [-3.58, 4.13, 19.24], [-5.37, 5.16, 22.39], [-3.58, 4.12, 23.46], [-3.58, 4.14, 25.89], [-5.36, 5.15, 26.94], [-7.16, 2.07, 6.9], [-5.37, 1.04, 7.99], [-5.37, 1.03, 10.43], [0.0, 2.07, 11.51], [-5.37, 1.03, 14.66], [0.0, 2.07, 15.73], [0.0, 2.07, 18.17], [-5.37, 1.03, 19.24], [0.0, 2.07, 22.39], [-5.37, 1.04, 23.48], [-5.36, 1.03, 25.94], [-7.15, 2.08, 27.02], [-1.79, 5.17, 6.9], [-0.0, 4.13, 7.99], [-7.15, 4.13, 10.43], [-1.79, 5.16, 11.51], [0.0, 4.13, 14.66], [-1.79, 5.16, 15.73], [-1.79, 5.16, 18.17], [0.0, 4.13, 19.24], [-1.79, 5.16, 22.39], [-7.16, 4.13, 23.46], [-7.15, 4.14, 25.89], [-1.79, 5.16, 26.94], [-3.57, 2.01, 49.1], [-7.15, 2.83, 49.09], [-7.15, 4.7, 47.77], [-3.57, 0.15, 47.78], [-3.57, 3.2, 47.93], [-7.14, 1.65, 47.92], [-4.88, 4.32, 47.97], [-5.83, 0.52, 47.97], [-2.25, 4.33, 47.97], [-1.3, 0.53, 47.96], [-7.14, 2.72, 46.55], [-3.57, 2.13, 46.55], [-7.15, 5.2, 45.66], [-3.56, 5.86, 45.66], [-3.57, 1.65, 44.39], [-7.14, 3.2, 44.39], [-7.15, 0.12, 44.36], [-3.56, 4.74, 44.36], [-1.32, 1.19, 44.37], [-2.24, 3.66, 44.37], [-5.82, 1.17, 44.36], [-4.9, 3.69, 44.36], [-3.51, 5.83, 43.05], [-0.04, 5.22, 43.05], [-3.63, 2.13, 42.22], [-7.08, 2.73, 42.22], [-7.14, 4.73, 40.91], [-3.57, 0.12, 40.91], [-3.55, 3.22, 40.9], [-0.0, 1.64, 40.91], [-4.86, 4.29, 40.9], [-5.85, 0.57, 40.9], [-2.21, 4.29, 40.91], [-1.35, 0.57, 40.91], [-7.09, 2.73, 39.59], [-3.62, 2.12, 39.59], [-0.05, 5.23, 38.76], [-3.5, 5.83, 38.76], [-3.57, 1.63, 37.45], [-7.15, 3.22, 37.45], [-7.13, 0.12, 37.45], [-3.58, 4.73, 37.45], [-1.29, 1.19, 37.44], [-2.27, 3.67, 37.44], [-5.79, 1.19, 37.45], [-4.93, 3.67, 37.45], [-3.51, 5.83, 36.14], [-0.04, 5.22, 36.13], [-3.63, 2.13, 35.31], [-7.08, 2.73, 35.3], [-7.15, 4.74, 33.99], [-3.57, 0.11, 33.98], [-3.58, 3.22, 33.99], [-7.13, 1.63, 34.0], [-4.9, 4.29, 33.97], [-5.82, 0.56, 33.98], [-2.24, 4.27, 34.0], [-1.32, 0.59, 34.0], [-7.15, 2.75, 32.69], [-3.57, 2.1, 32.69], [-0.0, 5.23, 31.83], [-3.56, 5.82, 31.81], [-3.57, 1.62, 30.56], [-7.15, 3.23, 30.57], [-7.15, 0.1, 30.47], [-3.57, 4.76, 30.45], [-1.31, 1.22, 30.41], [-2.25, 3.63, 30.38], [-5.83, 1.22, 30.41], [-4.89, 3.64, 30.4], [-3.58, 5.93, 29.27], [-7.15, 5.12, 29.29]], "relaxed_positions_A": [[-3.58, 2.07, 6.9], [-1.79, 1.04, 7.99], [-1.79, 1.03, 10.43], [-3.58, 2.07, 11.51], [-1.79, 1.03, 14.66], [-3.58, 2.07, 15.73], [-3.58, 2.07, 18.17], [-1.79, 1.03, 19.24], [-3.58, 2.07, 22.39], [-1.79, 1.04, 23.48], [-1.79, 1.04, 25.93], [-3.58, 2.09, 27.02], [-5.37, 5.17, 6.9], [-3.58, 4.13, 7.99], [-3.58, 4.13, 10.43], [-5.37, 5.16, 11.51], [-3.58, 4.13, 14.66], [-5.37, 5.16, 15.73], [-5.37, 5.16, 18.17], [-3.58, 4.13, 19.24], [-5.37, 5.16, 22.39], [-3.58, 4.13, 23.46], [-3.58, 4.15, 25.88], [-5.36, 5.16, 26.94], [-7.16, 2.07, 6.9], [-5.37, 1.04, 7.99], [-5.37, 1.03, 10.43], [0.0, 2.07, 11.51], [-5.37, 1.03, 14.66], [0.0, 2.07, 15.73], [0.0, 2.07, 18.17], [-5.37, 1.03, 19.24], [0.0, 2.07, 22.39], [-5.37, 1.04, 23.48], [-5.36, 1.04, 25.93], [-7.15, 2.09, 27.02], [-1.79, 5.17, 6.9], [-0.0, 4.13, 7.99], [-7.15, 4.13, 10.43], [-1.79, 5.16, 11.51], [0.0, 4.13, 14.66], [-1.79, 5.16, 15.73], [-1.79, 5.16, 18.17], [0.0, 4.13, 19.24], [-1.79, 5.16, 22.39], [-7.16, 4.13, 23.46], [-7.15, 4.15, 25.89], [-1.79, 5.16, 26.94], [-3.58, 2.01, 49.05], [-7.15, 2.83, 49.05], [-7.15, 4.69, 47.73], [-3.57, 0.14, 47.73], [-3.57, 3.19, 47.88], [-7.15, 1.64, 47.88], [-4.89, 4.32, 47.92], [-5.84, 0.52, 47.92], [-2.26, 4.32, 47.92], [-1.31, 0.52, 47.91], [-7.14, 2.71, 46.5], [-3.58, 2.13, 46.5], [-7.16, 5.19, 45.61], [-3.57, 5.85, 45.61], [-3.57, 1.64, 44.34], [-7.15, 3.2, 44.34], [-7.16, 0.11, 44.31], [-3.56, 4.73, 44.31], [-1.32, 1.19, 44.33], [-2.25, 3.65, 44.33], [-5.82, 1.17, 44.31], [-4.9, 3.68, 44.31], [-3.52, 5.83, 43.0], [-0.05, 5.21, 43.0], [-3.64, 2.12, 42.17], [-7.09, 2.72, 42.17], [-7.15, 4.72, 40.86], [-3.58, 0.11, 40.86], [-3.56, 3.21, 40.86], [-0.01, 1.63, 40.86], [-4.87, 4.28, 40.85], [-5.85, 0.56, 40.85], [-2.22, 4.28, 40.86], [-1.35, 0.56, 40.86], [-7.1, 2.73, 39.55], [-3.62, 2.12, 39.54], [-0.06, 5.22, 38.72], [-3.51, 5.82, 38.72], [-3.57, 1.62, 37.4], [-7.16, 3.21, 37.4], [-7.14, 0.11, 37.4], [-3.59, 4.73, 37.4], [-1.29, 1.18, 37.4], [-2.28, 3.66, 37.4], [-5.8, 1.18, 37.41], [-4.93, 3.66, 37.41], [-3.52, 5.83, 36.09], [-0.05, 5.21, 36.09], [-3.64, 2.12, 35.26], [-7.09, 2.72, 35.26], [-7.15, 4.72, 33.95], [-3.57, 0.12, 33.94], [-3.58, 3.22, 33.95], [-7.14, 1.62, 33.96], [-4.9, 4.3, 33.94], [-5.83, 0.54, 33.94], [-2.24, 4.27, 33.97], [-1.33, 0.57, 33.97], [-7.15, 2.75, 32.66], [-3.57, 2.09, 32.66], [-0.01, 5.22, 31.82], [-3.56, 5.82, 31.81], [-3.57, 1.61, 30.55], [-7.15, 3.24, 30.56], [-7.15, 0.1, 30.46], [-3.57, 4.74, 30.45], [-1.31, 1.23, 30.41], [-2.26, 3.62, 30.39], [-5.83, 1.22, 30.41], [-4.89, 3.62, 30.4], [-3.58, 5.93, 29.28], [-7.15, 5.11, 29.3]], "largest_force_eV_per_A": 0.039}, "notes_on_the_results": {"warnings": ["In the slab of LuVO₄, the elements' potentials have shifted from the bulk's by amounts that differ by 0.33 eV, and their mean places its edges."]}, "run_times": ["structure search with the learned potential PET-MAD and D3 (120 atoms): 326 s on 16 vCPUs (Intel Xeon).", "r²SCAN+rVV10 potentials and edges of a bulk crystal in our DFT code (8 atoms): 5 s on 16 vCPUs (AMD EPYC).", "HSE06 band edges of a bulk crystal in our DFT code (8 atoms): 5 s on 16 vCPUs (AMD EPYC).", "r²SCAN+rVV10 potentials and edges of a bulk crystal in our DFT code (12 atoms): 6 s on 16 vCPUs (AMD EPYC).", "HSE06 band edges of a bulk crystal in our DFT code (12 atoms): 53 s on 16 vCPUs (AMD EPYC).", "r²SCAN+rVV10 relaxation of a slab in our DFT code, 2 runs (72 to 120 atoms): 432 to 1,067 s each on 16 vCPUs (AMD EPYC, Intel Xeon).", "r²SCAN+rVV10 single point of a slab in our DFT code, 2 runs (72 to 120 atoms): 112 to 1,098 s each on 16 vCPUs (AMD EPYC, Intel Xeon).", "r²SCAN+rVV10 relaxation of a slab in our DFT code (48 atoms): 30 s on 16 vCPUs (AMD EPYC).", "r²SCAN+rVV10 single point of a slab in our DFT code (48 atoms): 23 s on 16 vCPUs (AMD EPYC)."]}